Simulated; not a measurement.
{"what": "One Xe atom of 25 eV hits Si(100)-(2×1), with one Br on each dimer atom, along the normal, as an ion from a plasma would", "aimed_at": "a point 0.1 Å from the highest Si atom", "series": "Other records change one of the energy, the projectile, the angle, the aim and the surface.", "method": "Born–Oppenheimer dynamics on r²SCAN forces from plane-wave PAW DFT in VASP, at a cutoff of 400 eV, with the PAW files Si_GW, H_GW, Br_GW and Xe_GW, the Γ point, Gaussian smearing of 0.08 eV and no dipole correction. Our script moved the atoms by velocity Verlet, with a varying time step. The slab was relaxed in r²SCAN, to forces of 0.04 eV/Å, and starts at rest, with no thermal or zero-point motion. The Xe arrives as a neutral atom with 25 eV far from the surface, and stands for an ion that has been neutralised on its way in. The atoms at the slab's back are on weak springs, with friction and a mass of at least 16 daltons, so that they take up the shock as a deep solid would. Atoms over 6.1 Å to the side of the first contact have a weaker friction, which takes up what would have spread sideways, unless the projectile has touched them or they're off their sites. Spin-polarised states are tried as atoms come loose. They're also tried every 70 steps while a bond is broken. If a trial's state is lower, and the atom or group that gains the moment is loose, that gets the difference back as motion, having been pulled back by too high a state. Otherwise the difference is lost. Whatever comes clear of the slab is taken out of the cell, and its energy is corrected for the rest of its way by calculating it and the slab apart. The run ends 60 fs after the last atom had 1 eV or was on its way out, or at a limit of time or steps. It goes on for up to 510 fs after the hardest collision while a halogen, or a projectile heavier than He, is driven in and most of the energy is potential, since it may then rebound. If a bond has changed, an atom other than H is over 2 Å from its place, or the slab has gained or lost an atom, it's then relaxed with its back held, which is a sudden quench.", "surface": "The slab was cut from the bulk crystal, with 7 atomic layers and an H-capped back. The lowest 2 layers and their H are held. For this impact it was repeated sideways, to 2 times the area and thickened by 2.7 Å of its crystal. The cell is Si₁₄₄Br₁₆H₃₂, over 236 Å², and 13.7 Å thick. Here only 64 atoms count as its back, and the rest are free.", "known_errors": "This is one trajectory, and no yield or mean. The first collision changes smoothly with the aim and the energy, but what leaves and what damage stays can change wholly with a shift of a few tenths of an Å, as a real surface's vibrations would bring. The surface is undamaged, where one under a plasma is soon disordered. The electrons stay in their ground state, so an ion's neutralisation energy and any heating of the electrons are left out. Along the part of its path that lies no more than 1 Å outside the slab, Lindhard and Scharff's formula puts the projectile's loss to them at 0.3 eV (1% of its energy), which is only a rough guide for so slow an atom. The usual cells' sizes and frictions were tested with the learned potential NEP89 and a ZBL repulsion, on 780 impacts of Ar at 25 to 75 eV on 13 surfaces, against cells of about 800 to 1,500 atoms, which for the amorphous ones were wider but no deeper. The projectile's fate was the same in 97%, and the energy that it kept differed by a mean 0.4% of the impact's. Where either cell lost an atom off its top, both lost as many in about 70%. The counts of broken bonds differed by 28% of their mean. This sort of impact hasn't been checked against measurements.", "depths": "Depths count down from the host's top, which is the highest atom of its own elements in the slab at rest, outside any loose molecule, and are negative above that. Bonds are judged by distance.", "first_atoms_near_the_line_of_flight_in_r²SCAN": [{"atom": "Br", "depth_Å": -2.1, "off_the_line_by_Å": 0.77, "bonded_to": "1 Si", "its_shortest_bond_Å": 2.22, "Bader_charge_e": -0.65}, {"atom": "Si", "depth_Å": 0.01, "off_the_line_by_Å": 0.1, "bonded_to": "3 Si and 1 Br", "its_shortest_bond_Å": 2.22, "Bader_charge_e": 0.57}, {"atom": "Si", "depth_Å": 1.21, "off_the_line_by_Å": 1.95, "bonded_to": "4 Si", "its_shortest_bond_Å": 2.35}, {"atom": "Si", "depth_Å": 4.02, "off_the_line_by_Å": 1.17, "bonded_to": "4 Si", "its_shortest_bond_Å": 2.33}], "the_trajectory_in_r²SCAN": {"fs": 699, "steps": 246, "the_projectile's_greatest_depth_Å": -1.52, "its_closest_approaches_Å": {"Br": 2.03, "Si": 2.71}, "falls_to_a_lower_electronic_state": ["0.06 eV at 174 fs"], "what_came_clear": [{"what": "Xe", "through": "the top", "clear_after_fs": 639, "kinetic_energy_far_away_eV": 1.75, "degrees_from_the_normal": 26, "turned_by_degrees": 154, "cost_of_the_rest_of_its_way_when_taken_out_eV": 0.03}], "greatest_kinetic_energy_of_one_of_the_slab's_atoms_eV": {"Si": {"in_the_trajectory": 1.5, "from_a_head-on_collision_of_two_free_atoms": 14.52}, "Br": {"in_the_trajectory": 15.56, "from_a_head-on_collision_of_two_free_atoms": 23.52}}, "where_the_energy_is_at_the_end_eV": {"the_motion_of_all_that_left": 1.75, "the_motion_of_all_that_stayed": 3.58, "potential_energy": 9.78, "taken_up_by_friction": 9.87, "lost_in_changes_of_electronic_state": 0.06, "lost_by_the_total's_error": -0.05}, "some_steps": {"columns": ["fs", "the projectile's depth, Å", "its kinetic energy, eV", "its nearest atom, Å", "the slab's kinetic energy, eV", "the potential energy, eV"], "rows": [[1.3, -6.27, 25.02, "Br 4.25", 0.0, -0.02], [11.6, -5.65, 24.99, "Br 3.64", 0.0, 0.0], [22.3, -5.0, 24.55, "Br 3.01", 0.01, 0.43], [33.3, -4.35, 21.82, "Br 2.42", 0.15, 2.99], [45.8, -3.72, 12.05, "Br 2.04", 3.42, 9.54], [48.8, -3.6, 9.59, "Br 2.03", 5.56, 9.86], [66.7, -3.15, 4.44, "Br 2.70", 16.7, 3.8], [94.6, -2.68, 2.2, "Br 2.70", 16.57, 6.18], [219.3, -1.54, 0.11, "Si 2.71", 8.67, 14.86], [345.3, -2.01, 0.4, "Si 3.14", 6.65, 13.96], [513.3, -3.77, 1.3, "Br 3.31", 4.72, 11.73], [633.3, -5.47, 1.79, "Br 4.51", 4.27, 9.84], [675.3, null, null, null, 4.1, 9.57]]}}, "the_hardest_collision": {"about": "The step with the greatest force on the projectile, before anything had left. Its potential energy counts from the slab at rest and the projectile far away, and is a single point in each method on r²SCAN's structures. ", "fs": 48.8, "depth_Å": -3.6, "nearest_atom": "Br", "distance_Å": 2.03, "r²SCAN_force_eV_per_Å": 25.0, "the_projectile's_kinetic_energy_eV": 9.59, "potential_energy_eV": {"r²SCAN": 9.86, "r²SCAN+rVV10": 9.67, "PBEsol": 9.04, "RPBE": 10.04}, "the_methods'_spread": "1.00 eV, which is 4% of the impact's energy"}, "afterwards": {"about": "The slab was relaxed in r²SCAN to forces of 0.07 eV/Å, which can leave a few tenths of an eV of strain. The lasting energy is that of this slab, and of each atom or group that was taken out, relaxed and at rest, over the untouched slab's and the free projectile's. The other methods' are single points on r²SCAN's structures. One k-point couples the damage to its periodic images, so each method's value includes +0.28 eV, by which a shifted 2×2 mesh changes r²SCAN's on the same structures.", "lasting_energy_eV (negative is downhill)": {"r²SCAN": 5.91, "r²SCAN+rVV10": 5.81, "PBEsol": 4.89, "RPBE": 5.62}, "methods_on_its_sign": "they agree", "starting_places_with_no_like_atom_within_1_Å": "1 Si and 1 Br", "the_furthest_moves_of_over_1_Å": ["Br from -0.61 0.48 2.10 to -4.07 4.50 -5.24", "Si from -4.67 4.54 -4.02 to -5.30 5.06 -3.44"]}, "starting_structure": {"about": "36 atoms at and beneath the first contact, relaxed in r²SCAN. All places are in Cartesian Å, with x and y from the aim, and z from the host's top. The line of flight crosses x = y = 0 at z = -0.01.", "cell": [[10.872, 10.872, 0.0], [-10.872, 10.872, 0.0], [0.0, 0.0, 27.7]], "r²SCAN_gap_on_these_k-points_eV": 1.2, "atoms": ["Br -0.61 0.48 2.10", "Br 2.13 -2.26 2.10", "Br 2.12 3.19 2.10", "Br -3.32 -2.24 2.10", "Br -3.31 3.18 2.10", "Br 4.85 0.46 2.10", "Br -0.59 -4.98 2.10", "Si -0.09 -0.03 -0.01", "Si 1.61 -1.74 0.00", "Si 2.62 2.68 -0.01", "Si -2.81 -2.75 -0.01", "Si 4.33 0.98 0.00", "Si -1.10 -4.46 0.00", "Si -3.82 3.69 0.00", "Si 3.41 -0.82 -1.20", "Si 0.69 -3.54 -1.20", "Si -2.02 4.61 -1.20", "Si -4.74 1.90 -1.20", "Si 0.83 1.76 -1.21", "Si -1.89 -0.96 -1.21", "Si 3.55 4.48 -1.21", "Si -4.61 -3.67 -1.21", "Si -0.60 3.19 -2.45", "Si -3.32 0.47 -2.45", "Si 4.84 -2.25 -2.45", "Si 2.12 -4.96 -2.45", "Si 2.12 0.47 -2.69", "Si -0.59 -2.25 -2.69", "Si -1.96 1.83 -3.84", "Si 0.76 4.55 -3.84", "Si -4.67 -0.89 -3.84", "Si 3.48 1.83 -4.02", "Si -1.95 -3.61 -4.02", "Si 0.76 -0.89 -4.02", "Si -0.62 0.49 -5.29", "Si 2.15 -2.28 -5.29"]}, "run_times": ["r²SCAN relaxation in VASP (192 atoms): 1,240 s on 32 vCPUs (AMD EPYC).", "single points of a free atom or molecule in VASP, in several spin states (r²SCAN) (1 atoms): 139 s on 16 vCPUs (AMD EPYC).", "a leg of a r²SCAN trajectory in VASP, 4 runs (193 atoms): 6,152 to 7,487 s each on 32 vCPUs (AMD EPYC, Intel Xeon).", "single points in VASP (r²SCAN, r²SCAN+rVV10, PBEsol, RPBE), 3 runs (192 to 193 atoms): 406 to 1,038 s each on 32 vCPUs (AMD EPYC).", "single points of a free atom or molecule in VASP, in several spin states (r²SCAN, r²SCAN+rVV10, PBEsol, RPBE) (1 atoms): 111 s on 16 vCPUs (AMD EPYC).", "r²SCAN relaxation in VASP, after an impact (192 atoms): 1,427 s on 32 vCPUs (Intel Xeon).", "single point in VASP (r²SCAN), 2 runs (192 atoms): 482 to 621 s each on 32 vCPUs (AMD EPYC, Intel Xeon).", "r²SCAN single point in VASP, with Bader's charges by critic2 (192 atoms): 284 s on 32 vCPUs (AMD EPYC)."]}